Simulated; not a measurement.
{"material": "Fd-3m LaMg₂(100) on P2₁2₁2₁ BaGeO₃(001)", "family": "metals on semiconductors and insulators", "design": {"substrate": "BaGeO3", "film": "LaMg2", "fit": 1}, "method": "One abrupt interface between two stoichiometric slabs in vacuum, at 0 K, with the film strained to the substrate. Indices are on the axes of each space group's standard setting. Each crystal was relaxed beforehand in r²SCAN+rVV10 in VASP. The learned potential PET-MAD ranked its faces and endings, and with D3 chose the arrangement, and but for magnetic metals and some other magnets set the film's thinning and inner displacements and each slab's far face, which DFT holds as they are. r²SCAN+rVV10 in our DFT code (PAW, 480 eV, dipole correction) relaxed up to 6 Å on each side of the interface, and the same atoms of each slab alone, for up to three pairs of endings. The values are those of the pair with the highest work of separation less the cost of its two cuts, which is the potential's less what the bare slabs gain in DFT. Band edges are those of the unstrained bulk crystals in HSE06, plus any spin–orbit shift from r²SCAN in VASP, lined up by the atoms' potentials in each slab's middle, and followed to the interface along any field there.", "check_against_measurements": {"summary": "The barriers were compared with published measurements on 249 pairs, whatever face was measured and with a pair's two barriers related by its measured gap, and were 0.45 eV off for electrons and 0.53 for holes (root mean square), with the largest misses on wide gaps. Their differences between two substrates under one metal beat predicting none, though for electrons only narrowly without the gaps of over 5 eV, but those between two metals on one substrate didn't: they were 0.44 eV off against 0.38, though 70% of those measured at 0.2 eV or more had the right sign. The works were compared with those of 62 pairs, mostly from liquid drops on ceramics or glass and then raised by 28% (the median by which the solid metals' calculated surface energies exceed their liquids' measured surface tensions), and were 0.76 J/m² too high on average, most of all on nitrides, SiC and diamond, and their differences were worse than predicting none (1.04 against 0.54 J/m²). The dipole is unchecked. Where two metals' barriers were calculated to differ by 0.65 eV or more, the measured difference was typically a third of that, so a ranking of metals is the calculation's, and may not hold in real contacts. The 25 electron barriers that were calculated at 0.6 eV or less, with 1.5 eV or more for holes, were 0.5 eV too low on average. About a fifth of the library was added after this comparison: most of its magnets, ordered alloys and semimetals, every crystal of over 24 atoms, and those with Pr, Nd or a noble gas. Eleven electron barriers with those metals, seven of them Cr's, were then 0.77 eV off, or 0.43 without Cr on BN, which was 2.2 eV too low. Three more were stopped unfinished.", "properties": {"electron barrier": {"bar": "missed, with an error in a change of substrate of 0.63 eV, against a bar of 0.40 and 1.31 for predicting no change", "least_change_taken_as_resolved": "0.65 eV"}, "hole barrier": {"bar": "missed, with an error in a change of substrate of 0.80 eV, against a bar of 0.40 and 1.71 for predicting no change", "least_change_taken_as_resolved": "0.8 eV"}}, "failed": {"a barrier's change between two metals on one substrate": "an error of 0.44 eV, against a bar of 0.40 and 0.38 for predicting no change", "work of separation": "an error in a change of 1.04 J/m², against a bar of 0.45 and 0.54 for predicting no change"}}, "known_limit": "Against measurements of liquid metals on crystals with a gap, this method's works of separation did worse than predicting no change. They are those of ideal, clean faces, and can be many times the measured ones, above all on diamond, SiC and nitrides.", "warnings": ["Nothing tests how far the two crystals would react in time, or whether this interface could be grown. Other faces, endings or oxygen contents can give very different values."], "caution": "Some of these results are doubtful; see the notes after them.", "substrate": {"formula": "BaGeO3", "space_group": "P2_12_12_1", "lattice_lengths_A": [4.594, 5.7, 12.793], "face": "(001)", "cells_in_the_ending": 1, "outer_planes_before_relaxing": "O, Ba at 0.5 Å, GeO at 1.2 Å, O at 1.6 Å", "on_the_relaxed_bare_face": "each element's outermost atom lies at a depth of 0.0 Å for O, 0.4 Å for Ba and 1.1 Å for Ge", "hse06_gap_eV": 5.51, "r2scan_rvv10_gap_without_spin_orbit_coupling_eV": 4.32, "spin_orbit_coupling_included": true, "bare_ionisation_energy_eV": 6.62, "bare_electron_affinity_eV": 1.11}, "film": {"formula": "LaMg2", "space_group": "Fd-3m", "lattice_lengths_A": [8.759, 8.759, 8.759], "face": "(100)", "cells_in_the_ending": 1, "outer_planes_before_relaxing": "Mg, La at 1.1 Å, Mg₂ at 2.2 Å (the cut goes through a plane of Mg₂, and leaves it partly filled, with Mg)", "on_the_relaxed_bare_face": "each element's outermost atom lies at a depth of 0.0 Å for Mg and 1.0 Å for La", "note": "The lattice lengths are the unstrained crystal's, and the bare levels the strained film's.", "bare_work_function_eV": 3.23}, "fit": "4 cells of LaMg₂(100) on 6 of BaGeO₃(001), with [001] along [100], in 157.1 Å² and 252 atoms; the film is strained by +4.9% and −2.4% in the plane and −0.5% along its normal", "values": {"electron_barrier_eV": 0.26, "hole_barrier_eV": 5.24, "work_of_separation_J_per_m2": 0.9, "shortest_distance_across_A": 2.0, "interface_dipole_eV": 1.85}, "standard_errors": {"electron_barrier_eV": 0.2, "hole_barrier_eV": 0.2, "interface_dipole_eV": 0.2}, "definitions": {"electron_barrier_eV": "The substrate's conduction edge less the Fermi level.", "hole_barrier_eV": "The Fermi level less the substrate's valence edge.", "work_of_separation_J_per_m2": "The energy to part the interface into two relaxed slabs, with the film still strained.", "shortest_distance_across_A": "The shortest distance between an atom of the substrate and one of the film.", "interface_dipole_eV": "How far joining raises the film's levels against the substrate's, from where a common vacuum level puts them.", "standard_errors": "Rough allowances for tied endings, a field in a slab, charge in r²SCAN's bands or a semimetal's gap on the k-mesh. They aren't statistical, and leave out the method's own error."}, "search": ["the learned potential PET-MAD, with D3's dispersion, relaxed 64 placings of 3 pairs of endings, and has a work of separation of 1.04 J/m² for this one", "BaGeO₃ ends, before relaxing and in one cell of its face, in O, Ba at 0.5 Å, GeO at 1.2 Å, O at 1.6 Å", "LaMg₂ ends, before relaxing and in one cell of its face, in Mg, La at 1.1 Å, Mg₂ at 2.2 Å (the cut goes through a plane of Mg₂, and leaves it partly filled, with Mg)"], "other_endings": ["in the same DFT with LaMg₂ ending in La, Mg₂ at 1.1 Å, La at 2.2 Å, which ranks 0.03 J/m² behind: electron barrier 0.30 eV, hole barrier 5.20 eV, dipole +1.53 eV and work of separation 0.79 J/m², with a bare work function of 2.95 eV for LaMg₂ and La–O nearest across (its joined cell's furthest atom, of O, moved 1.05 Å; less sure, for charge in r²SCAN's own bands)", "in the same DFT with LaMg₂ ending in Mg₂, La at 1.1 Å, Mg₂ at 2.2 Å, which ranks 0.14 J/m² behind: electron barrier 0.31 eV, hole barrier 5.20 eV, dipole +2.07 eV and work of separation 0.70 J/m², with a bare work function of 3.49 eV for LaMg₂ and Mg–O nearest across (its joined cell's furthest atom, of O, moved 1.33 Å; less sure, for charge in r²SCAN's own bands and a rearranged joined cell)"], "bonding": "shortest distance across 2.00 Å (Mg–O, the film's atom first); contacts within 1.17 times their covalent radii and 0.7 Å of both atoms' shortest: Mg–O 2.5 per nm² at 2.00–2.03 Å, La–O 2.5 per nm² at 2.42–2.82 Å, Mg–Ba 0.6 per nm² at 4.04 Å", "structure": {"cell_A": [[9.187, 0.0, 0.0], [0.0, 17.1, 0.0], [0.0, 0.0, 44.8]], "symbols": "O Ba O Ge O O Ge O Ba O O Ba O Ge O O Ge O Ba O O Ba O Ge O O Ge O Ba O O Ba O Ge O O Ge O Ba O O Ba O Ge O O Ge O Ba O O Ba O Ge O O Ge O Ba O O Ba O Ge O O Ge O Ba O O Ba O Ge O O Ge O Ba O O Ba O Ge O O Ge O Ba O O Ba O Ge O O Ge O Ba O O Ba O Ge O O Ge O Ba O O Ba O Ge O O Ge O Ba O O Ba O Ge O O Ge O Ba O O Ba O Ge O O Ge O Ba O O Ba O Ge O O Ge O Ba O O Ba O Ge O O Ge O Ba O O Ba O Ge O O Ge O Ba O O Ba O Ge O O Ge O Ba O Mg La Mg Mg La Mg Mg La Mg Mg La Mg Mg La Mg Mg La Mg Mg La Mg Mg La Mg Mg La Mg Mg La Mg Mg La Mg Mg La Mg Mg La Mg Mg La Mg Mg La Mg Mg La Mg Mg La Mg Mg La Mg Mg La Mg Mg La Mg Mg La Mg Mg La Mg Mg La Mg Mg La Mg", "substrate_atoms": 180, "positions_from_the_learned_potential_A": [[1.08, 5.24, 6.75], [3.3, 1.01, 7.15], [1.07, 2.3, 7.68], [0.78, 3.98, 7.86], [3.58, 4.01, 8.2], [1.28, 4.43, 9.56], [3.06, 4.56, 9.83], [3.35, 0.57, 9.91], [1.0, 1.8, 10.63], [3.4, 3.5, 11.13], [1.17, 0.64, 13.01], [3.55, 4.67, 13.48], [1.2, 3.45, 14.14], [1.49, 1.75, 14.29], [3.27, 1.65, 14.6], [0.98, 1.2, 15.93], [3.78, 1.1, 16.25], [3.49, 5.1, 16.4], [1.26, 3.88, 17.05], [3.47, 2.21, 17.53], [1.17, 4.99, 19.51], [3.36, 0.97, 19.74], [1.13, 2.09, 20.55], [0.82, 3.78, 20.68], [3.58, 3.77, 21.11], [1.25, 4.23, 22.38], [3.01, 4.38, 22.69], [3.51, 0.33, 23.42], [0.96, 1.56, 23.43], [3.34, 3.33, 24.04], [1.08, 10.94, 6.75], [3.3, 6.71, 7.15], [1.07, 8.0, 7.68], [0.78, 9.69, 7.86], [3.58, 9.71, 8.2], [1.28, 10.13, 9.56], [3.06, 10.26, 9.83], [3.35, 6.27, 9.91], [1.0, 7.5, 10.63], [3.4, 9.2, 11.13], [1.17, 6.34, 13.01], [3.55, 10.37, 13.48], [1.2, 9.15, 14.14], [1.49, 7.45, 14.29], [3.27, 7.35, 14.6], [0.98, 6.9, 15.93], [3.78, 6.8, 16.25], [3.49, 10.8, 16.4], [1.26, 9.58, 17.05], [3.47, 7.91, 17.53], [1.08, 10.71, 19.62], [3.31, 6.66, 19.83], [1.1, 7.97, 20.79], [0.8, 9.67, 20.97], [3.69, 10.25, 21.39], [1.34, 10.17, 22.64], [3.08, 10.23, 23.08], [3.31, 6.07, 22.71], [1.11, 7.3, 23.51], [3.53, 8.76, 23.87], [1.08, 16.64, 6.75], [3.3, 12.41, 7.15], [1.07, 13.7, 7.68], [0.78, 15.39, 7.86], [3.58, 15.41, 8.2], [1.28, 15.83, 9.56], [3.06, 15.96, 9.83], [3.35, 11.97, 9.91], [1.0, 13.2, 10.63], [3.4, 14.9, 11.13], [1.17, 12.04, 13.01], [3.55, 16.07, 13.48], [1.2, 14.85, 14.14], [1.49, 13.15, 14.29], [3.27, 13.05, 14.6], [0.98, 12.6, 15.93], [3.78, 12.5, 16.25], [3.49, 16.5, 16.4], [1.26, 15.28, 17.05], [3.47, 13.61, 17.53], [1.05, 16.33, 19.48], [3.29, 12.36, 19.72], [1.16, 13.58, 20.79], [0.78, 15.27, 20.78], [3.62, 15.55, 21.02], [1.34, 15.97, 22.37], [3.12, 15.92, 22.68], [3.22, 11.67, 24.07], [1.04, 13.35, 23.56], [3.39, 14.75, 23.93], [5.67, 5.24, 6.75], [7.9, 1.01, 7.15], [5.67, 2.3, 7.68], [5.38, 3.98, 7.86], [8.17, 4.01, 8.2], [5.88, 4.43, 9.56], [7.65, 4.56, 9.83], [7.95, 0.57, 9.91], [5.59, 1.8, 10.63], [8.0, 3.5, 11.13], [5.76, 0.64, 13.01], [8.15, 4.67, 13.48], [5.79, 3.45, 14.14], [6.08, 1.75, 14.29], [7.87, 1.65, 14.6], [5.57, 1.2, 15.93], [8.38, 1.1, 16.25], [8.09, 5.1, 16.4], [5.85, 3.88, 17.05], [8.06, 2.21, 17.53], [5.63, 5.02, 19.55], [7.92, 0.94, 19.78], [5.69, 2.13, 20.58], [5.36, 3.81, 20.74], [8.2, 3.86, 20.9], [5.95, 4.34, 22.37], [7.76, 4.48, 22.52], [7.9, 0.53, 22.73], [5.77, 1.85, 23.65], [8.11, 3.43, 23.85], [5.67, 10.94, 6.75], [7.9, 6.71, 7.15], [5.67, 8.0, 7.68], [5.38, 9.69, 7.86], [8.17, 9.71, 8.2], [5.88, 10.13, 9.56], [7.65, 10.26, 9.83], [7.95, 6.27, 9.91], [5.59, 7.5, 10.63], [8.0, 9.2, 11.13], [5.76, 6.34, 13.01], [8.15, 10.37, 13.48], [5.79, 9.15, 14.14], [6.08, 7.45, 14.29], [7.87, 7.35, 14.6], [5.57, 6.9, 15.93], [8.38, 6.8, 16.25], [8.09, 10.8, 16.4], [5.85, 9.58, 17.05], [8.06, 7.91, 17.53], [5.77, 10.7, 19.59], [7.93, 6.71, 19.83], [5.56, 8.04, 20.86], [5.41, 9.77, 20.99], [8.24, 9.91, 21.4], [5.97, 10.35, 22.62], [7.69, 10.13, 23.11], [8.06, 6.17, 22.56], [5.61, 7.02, 23.32], [7.86, 8.74, 24.15], [5.67, 16.64, 6.75], [7.9, 12.41, 7.15], [5.67, 13.7, 7.68], [5.38, 15.39, 7.86], [8.17, 15.41, 8.2], [5.88, 15.83, 9.56], [7.65, 15.96, 9.83], [7.95, 11.97, 9.91], [5.59, 13.2, 10.63], [8.0, 14.9, 11.13], [5.76, 12.04, 13.01], [8.15, 16.07, 13.48], [5.79, 14.85, 14.14], [6.08, 13.15, 14.29], [7.87, 13.05, 14.6], [5.57, 12.6, 15.93], [8.38, 12.5, 16.25], [8.09, 16.5, 16.4], [5.85, 15.28, 17.05], [8.06, 13.61, 17.53], [5.82, 16.27, 19.51], [7.89, 12.38, 19.8], [5.58, 13.49, 20.75], [5.4, 15.21, 20.79], [8.2, 15.23, 21.17], [5.86, 15.7, 22.46], [7.61, 15.94, 22.72], [8.07, 11.69, 23.79], [5.52, 13.05, 23.69], [8.0, 14.95, 24.09], [2.03, 2.22, 38.05], [0.55, 13.75, 37.04], [1.83, 16.94, 36.12], [4.08, 14.73, 36.21], [7.51, 15.82, 35.08], [1.8, 14.75, 33.98], [4.08, 16.87, 33.96], [0.63, 0.84, 32.87], [1.78, 12.6, 31.83], [8.67, 14.74, 31.83], [2.92, 15.84, 30.75], [1.76, 1.93, 29.61], [8.69, 16.85, 29.59], [0.68, 13.6, 28.4], [1.76, 16.91, 27.39], [4.12, 14.72, 27.65], [7.61, 15.54, 26.37], [3.88, 16.39, 25.26], [2.03, 10.77, 38.05], [0.55, 5.2, 37.04], [1.83, 8.39, 36.12], [4.08, 6.18, 36.21], [7.51, 7.27, 35.08], [1.8, 6.2, 33.98], [4.08, 8.32, 33.96], [0.63, 9.39, 32.87], [1.78, 4.05, 31.83], [8.67, 6.19, 31.83], [2.95, 7.23, 30.77], [1.85, 10.45, 29.78], [8.69, 8.25, 29.78], [0.55, 5.13, 28.52], [1.7, 8.35, 27.58], [4.08, 6.33, 27.43], [7.52, 7.87, 26.43], [4.08, 8.83, 25.76], [6.62, 6.5, 38.05], [5.15, 0.92, 37.04], [6.42, 4.11, 36.12], [8.68, 1.91, 36.21], [2.91, 2.99, 35.08], [6.4, 1.92, 33.98], [8.68, 4.05, 33.96], [5.22, 5.12, 32.87], [6.38, 16.88, 31.83], [4.08, 1.91, 31.83], [7.52, 2.98, 30.69], [6.37, 6.2, 29.62], [4.08, 4.06, 29.6], [5.17, 0.82, 28.33], [6.29, 4.13, 27.38], [8.62, 1.89, 27.4], [2.92, 3.17, 26.38], [8.66, 4.31, 25.55], [6.62, 15.05, 38.05], [5.15, 9.47, 37.04], [6.42, 12.66, 36.12], [8.68, 10.46, 36.21], [2.91, 11.54, 35.08], [6.4, 10.47, 33.98], [8.68, 12.6, 33.96], [5.22, 13.67, 32.87], [6.38, 8.33, 31.83], [4.08, 10.46, 31.83], [7.46, 11.59, 30.91], [6.4, 14.76, 29.67], [4.05, 12.62, 29.74], [5.19, 9.4, 28.7], [6.24, 12.49, 27.63], [8.69, 10.48, 28.08], [2.72, 11.7, 26.6], [8.32, 11.86, 25.76]], "relaxed_positions_A": [[1.08, 5.24, 6.75], [3.3, 1.01, 7.15], [1.07, 2.3, 7.68], [0.78, 3.98, 7.86], [3.58, 4.01, 8.2], [1.28, 4.43, 9.56], [3.06, 4.56, 9.83], [3.35, 0.57, 9.91], [1.0, 1.8, 10.63], [3.4, 3.5, 11.13], [1.17, 0.64, 13.01], [3.55, 4.67, 13.48], [1.2, 3.45, 14.14], [1.49, 1.75, 14.29], [3.27, 1.65, 14.6], [0.98, 1.2, 15.93], [3.78, 1.1, 16.25], [3.49, 5.1, 16.4], [1.26, 3.88, 17.05], [3.47, 2.21, 17.53], [1.12, 5.12, 19.43], [3.38, 0.98, 19.81], [1.11, 2.2, 20.07], [0.8, 3.82, 20.52], [3.61, 3.77, 21.01], [1.26, 4.1, 22.24], [3.01, 4.34, 22.61], [3.48, 0.64, 22.55], [0.95, 1.54, 23.49], [3.32, 3.31, 23.97], [1.08, 10.94, 6.75], [3.3, 6.71, 7.15], [1.07, 8.0, 7.68], [0.78, 9.69, 7.86], [3.58, 9.71, 8.2], [1.28, 10.13, 9.56], [3.06, 10.26, 9.83], [3.35, 6.27, 9.91], [1.0, 7.5, 10.63], [3.4, 9.2, 11.13], [1.17, 6.34, 13.01], [3.55, 10.37, 13.48], [1.2, 9.15, 14.14], [1.49, 7.45, 14.29], [3.27, 7.35, 14.6], [0.98, 6.9, 15.93], [3.78, 6.8, 16.25], [3.49, 10.8, 16.4], [1.26, 9.58, 17.05], [3.47, 7.91, 17.53], [1.1, 10.7, 19.54], [3.29, 6.71, 19.9], [1.09, 7.99, 20.73], [0.82, 9.68, 20.92], [3.68, 10.22, 21.31], [1.36, 10.18, 22.56], [3.1, 10.26, 23.01], [3.27, 6.04, 22.63], [1.1, 7.31, 23.54], [3.54, 8.78, 23.8], [1.08, 16.64, 6.75], [3.3, 12.41, 7.15], [1.07, 13.7, 7.68], [0.78, 15.39, 7.86], [3.58, 15.41, 8.2], [1.28, 15.83, 9.56], [3.06, 15.96, 9.83], [3.35, 11.97, 9.91], [1.0, 13.2, 10.63], [3.4, 14.9, 11.13], [1.17, 12.04, 13.01], [3.55, 16.07, 13.48], [1.2, 14.85, 14.14], [1.49, 13.15, 14.29], [3.27, 13.05, 14.6], [0.98, 12.6, 15.93], [3.78, 12.5, 16.25], [3.49, 16.5, 16.4], [1.26, 15.28, 17.05], [3.47, 13.61, 17.53], [1.03, 16.29, 19.41], [3.26, 12.44, 19.83], [1.08, 13.57, 20.74], [0.75, 15.26, 20.74], [3.6, 15.33, 20.93], [1.34, 15.96, 22.3], [3.15, 16.06, 22.52], [3.26, 11.76, 23.87], [1.11, 13.47, 23.62], [3.46, 15.0, 23.84], [5.67, 5.24, 6.75], [7.9, 1.01, 7.15], [5.67, 2.3, 7.68], [5.38, 3.98, 7.86], [8.17, 4.01, 8.2], [5.88, 4.43, 9.56], [7.65, 4.56, 9.83], [7.95, 0.57, 9.91], [5.59, 1.8, 10.63], [8.0, 3.5, 11.13], [5.76, 0.64, 13.01], [8.15, 4.67, 13.48], [5.79, 3.45, 14.14], [6.08, 1.75, 14.29], [7.87, 1.65, 14.6], [5.57, 1.2, 15.93], [8.38, 1.1, 16.25], [8.09, 5.1, 16.4], [5.85, 3.88, 17.05], [8.06, 2.21, 17.53], [5.6, 5.19, 19.47], [7.91, 0.96, 19.81], [5.71, 2.3, 20.03], [5.36, 3.88, 20.57], [8.2, 3.86, 20.82], [5.95, 4.28, 22.23], [7.76, 4.43, 22.46], [7.87, 0.58, 22.64], [5.69, 1.84, 23.7], [8.09, 3.38, 23.77], [5.67, 10.94, 6.75], [7.9, 6.71, 7.15], [5.67, 8.0, 7.68], [5.38, 9.69, 7.86], [8.17, 9.71, 8.2], [5.88, 10.13, 9.56], [7.65, 10.26, 9.83], [7.95, 6.27, 9.91], [5.59, 7.5, 10.63], [8.0, 9.2, 11.13], [5.76, 6.34, 13.01], [8.15, 10.37, 13.48], [5.79, 9.15, 14.14], [6.08, 7.45, 14.29], [7.87, 7.35, 14.6], [5.57, 6.9, 15.93], [8.38, 6.8, 16.25], [8.09, 10.8, 16.4], [5.85, 9.58, 17.05], [8.06, 7.91, 17.53], [5.76, 10.68, 19.49], [7.91, 6.77, 19.9], [5.58, 8.06, 20.83], [5.4, 9.78, 20.93], [8.26, 9.91, 21.33], [5.99, 10.44, 22.5], [7.69, 10.15, 23.03], [8.06, 6.12, 22.52], [5.6, 6.99, 23.3], [7.82, 8.73, 24.02], [5.67, 16.64, 6.75], [7.9, 12.41, 7.15], [5.67, 13.7, 7.68], [5.38, 15.39, 7.86], [8.17, 15.41, 8.2], [5.88, 15.83, 9.56], [7.65, 15.96, 9.83], [7.95, 11.97, 9.91], [5.59, 13.2, 10.63], [8.0, 14.9, 11.13], [5.76, 12.04, 13.01], [8.15, 16.07, 13.48], [5.79, 14.85, 14.14], [6.08, 13.15, 14.29], [7.87, 13.05, 14.6], [5.57, 12.6, 15.93], [8.38, 12.5, 16.25], [8.09, 16.5, 16.4], [5.85, 15.28, 17.05], [8.06, 13.61, 17.53], [5.77, 16.28, 19.43], [7.9, 12.37, 19.89], [5.65, 13.48, 20.64], [5.39, 15.19, 20.7], [8.17, 15.28, 21.13], [5.84, 15.73, 22.36], [7.58, 15.98, 22.68], [8.1, 11.72, 23.69], [5.56, 13.11, 23.67], [7.96, 14.96, 24.03], [2.03, 2.18, 38.16], [0.56, 13.71, 37.14], [1.83, 16.9, 36.22], [4.08, 14.69, 36.31], [7.51, 15.78, 35.18], [1.8, 14.7, 34.08], [4.09, 16.83, 34.06], [0.63, 0.8, 32.97], [1.79, 12.56, 31.93], [8.68, 14.7, 31.93], [2.89, 15.83, 30.88], [1.78, 1.9, 29.63], [8.69, 16.82, 29.63], [0.69, 13.62, 28.41], [1.73, 16.86, 27.36], [4.09, 14.61, 27.8], [7.58, 15.51, 26.38], [3.94, 16.15, 25.46], [2.03, 10.73, 38.16], [0.56, 5.16, 37.14], [1.83, 8.35, 36.22], [4.08, 6.14, 36.31], [7.51, 7.23, 35.18], [1.8, 6.15, 34.08], [4.09, 8.28, 34.06], [0.63, 9.35, 32.97], [1.79, 4.01, 31.93], [8.68, 6.15, 31.93], [2.93, 7.2, 30.85], [1.84, 10.41, 29.83], [8.69, 8.22, 29.82], [0.55, 5.13, 28.52], [1.71, 8.33, 27.56], [4.13, 6.3, 27.45], [7.51, 7.85, 26.37], [4.05, 8.8, 25.73], [6.62, 6.46, 38.16], [5.15, 0.88, 37.14], [6.43, 4.07, 36.22], [8.68, 1.87, 36.31], [2.92, 2.95, 35.18], [6.4, 1.88, 34.08], [8.68, 4.01, 34.06], [5.22, 5.08, 32.97], [6.38, 16.84, 31.93], [4.08, 1.87, 31.93], [7.51, 2.91, 30.8], [6.39, 6.15, 29.69], [4.08, 4.02, 29.64], [5.18, 0.82, 28.28], [6.3, 4.11, 27.4], [8.65, 1.88, 27.38], [2.92, 3.17, 26.35], [8.6, 4.31, 25.48], [6.62, 15.01, 38.16], [5.15, 9.43, 37.14], [6.43, 12.62, 36.22], [8.68, 10.42, 36.31], [2.92, 11.5, 35.18], [6.4, 10.43, 34.08], [8.68, 12.56, 34.06], [5.22, 13.63, 32.97], [6.38, 8.29, 31.93], [4.08, 10.42, 31.93], [7.44, 11.59, 30.99], [6.41, 14.73, 29.73], [4.07, 12.54, 29.83], [5.22, 9.36, 28.73], [6.24, 12.46, 27.59], [8.69, 10.45, 28.06], [2.76, 11.68, 26.64], [8.32, 11.79, 25.69]], "largest_force_eV_per_A": 0.055}, "notes_on_the_results": {"warnings": ["The Fermi level has reached r²SCAN's own conduction band, whose carriers hold it back, so the barriers are less sure. The edges are read just behind the relaxed atoms."]}, "run_times": ["structure search with the learned potential PET-MAD and D3 (252 atoms): 672 s on 16 vCPUs (Intel Xeon).", "r²SCAN+rVV10 potentials and edges of a bulk crystal in our DFT code (20 atoms): 19 s on 16 vCPUs (AMD EPYC).", "HSE06 band edges of a bulk crystal in our DFT code (20 atoms): 12 s on 60 vCPUs (AMD EPYC).", "r²SCAN+rVV10 relaxation of a slab in our DFT code, 7 runs (72 to 252 atoms): 78 to 1,466 s each on 16 vCPUs (AMD EPYC, Intel Xeon).", "r²SCAN+rVV10 single point of a slab in our DFT code, 3 runs (252 atoms): 376 to 852 s each on 60 vCPUs (Intel Xeon).", "r²SCAN+rVV10 single point of a slab in our DFT code, 4 runs (72 to 180 atoms): 100 to 223 s each on 16 vCPUs (AMD EPYC, Intel Xeon)."]}